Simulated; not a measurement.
{"material": "Pbcm TlF(100) on P6₃mc GaN(11-20)", "family": "junctions of semiconductors and insulators", "design": {"substrate": "GaN", "film": "TlF", "fit": 1}, "method": "One abrupt interface between two stoichiometric slabs in vacuum, at 0 K, with the film strained to the substrate. Indices are on the axes of each space group's standard setting. Each crystal was relaxed beforehand in r²SCAN+rVV10 in VASP. The learned potential PET-MAD ranked its faces and endings, and with D3 chose the arrangement, and but for magnetic metals and some other magnets set the film's thinning and inner displacements and each slab's far face, which DFT holds as they are. r²SCAN+rVV10 in our DFT code (PAW, 480 eV, dipole correction) relaxed up to 6 Å on each side of the interface, and the same atoms of each slab alone, for up to three pairs of endings. The values are those of the pair with the highest work of separation less the cost of its two cuts, which is the potential's less what the bare slabs gain in DFT. Band edges are those of the unstrained bulk crystals in HSE06, plus any spin–orbit shift from r²SCAN in VASP, lined up by the atoms' potentials in each slab's middle, and followed to the interface along any field there.", "check_against_measurements": {"summary": "The valence offsets were compared with published measurements on 103 pairs, whatever face was measured, and the conduction offsets on 40, many of them derived from measured gaps. They were 0.91 and 0.93 eV off (root mean square). Half of the valence offsets were within 0.38 eV, but 19 missed by over 1 eV, and the worst by 3.9 eV. Sorted afterwards, those with a face that is said to be made neutral by a partly filled plane, or with a warning of a field, did no better than predicting no change, and those with a gap of over 6 eV were about 1.2 eV off. The work and the dipole are unchecked. About a fifth of the library was added after this comparison: most of its magnets, ordered alloys and semimetals, every crystal of over 24 atoms, and those with Pr, Nd or a noble gas.", "properties": {"valence offset": {"bar": "missed, with a mean error in a change of 0.92 eV, against a bar of 0.35 and 1.76 for predicting no change", "least_change_taken_as_resolved": "0.95 eV"}, "conduction offset": {"bar": "missed, with a mean error in a change of 0.70 eV, against a bar of 0.35 and 1.42 for predicting no change", "least_change_taken_as_resolved": "0.95 eV"}}}, "warnings": ["Nothing tests how far the two crystals would react in time, or whether this interface could be grown. Other faces, endings or oxygen contents can give very different values."], "substrate": {"formula": "GaN", "space_group": "P6_3mc", "lattice_lengths_A": [3.182, 3.182, 5.183], "face": "(11-20)", "cells_in_the_ending": 1, "outer_planes_before_relaxing": "Ga₂N₂, Ga₂N₂ at 1.6 Å", "on_the_relaxed_bare_face": "each element's outermost atom lies at a depth of 0.0 Å for N and 0.2 Å for Ga", "hse06_gap_eV": 3.2, "r2scan_rvv10_gap_without_spin_orbit_coupling_eV": 2.32, "spin_orbit_coupling_included": true, "bare_ionisation_energy_eV": 6.63, "bare_electron_affinity_eV": 3.43}, "film": {"formula": "TlF", "space_group": "Pbcm", "lattice_lengths_A": [6.046, 5.356, 5.044], "face": "(100)", "cells_in_the_ending": 1, "outer_planes_before_relaxing": "Tl₂, F₂ at 0.8 Å, F₂ at 2.4 Å", "on_the_relaxed_bare_face": "each element's outermost atom lies at a depth of 0.0 Å for Tl and 0.7 Å for F", "note": "The lattice lengths are the unstrained crystal's, and the bare levels the strained film's.", "hse06_gap_eV": 3.49, "r2scan_rvv10_gap_without_spin_orbit_coupling_eV": 3.12, "spin_orbit_coupling_included": true, "bare_ionisation_energy_eV": 6.1, "bare_electron_affinity_eV": 2.61}, "fit": "1 cell of TlF(100) on 1 of GaN(11-20), with [001] along [0001], in 28.6 Å² and 72 atoms; the film is strained by +2.9% and +2.8% in the plane and −1.9% along its normal", "values": {"valence_offset_eV": -0.58, "conduction_offset_eV": -0.29, "work_of_separation_J_per_m2": 0.5, "shortest_distance_across_A": 3.01, "interface_dipole_eV": -1.11, "alignment": "staggered (type II), with the lower conduction edge in TlF and the higher valence edge in GaN"}, "standard_errors": {}, "definitions": {"valence_offset_eV": "The film's valence edge less the substrate's.", "conduction_offset_eV": "The film's conduction edge less the substrate's.", "work_of_separation_J_per_m2": "The energy to part the interface into two relaxed slabs, with the film still strained.", "shortest_distance_across_A": "The shortest distance between an atom of the substrate and one of the film.", "interface_dipole_eV": "How far joining raises the film's levels against the substrate's, from where a common vacuum level puts them."}, "search": ["the learned potential PET-MAD, with D3's dispersion, relaxed 32 placings, and has a work of separation of 0.52 J/m² for this one", "GaN ends, before relaxing and in one cell of its face, in Ga₂N₂, Ga₂N₂ at 1.6 Å", "TlF ends, before relaxing and in one cell of its face, in Tl₂, F₂ at 0.8 Å, F₂ at 2.4 Å"], "other_endings": [], "bonding": "shortest distance across 3.01 Å (Tl–Ga, the film's atom first); contacts within 1.17 times their covalent radii and 0.7 Å of both atoms' shortest: Tl–Ga 7.0 per nm² at 3.01 Å", "structure": {"cell_A": [[5.183, 0.0, 0.0], [0.0, 5.512, 0.0], [0.0, 0.0, 48.0]], "symbols": "Ga Ga N N Ga Ga N N Ga Ga N N Ga Ga N N Ga Ga N N Ga Ga N N Ga Ga N N Ga Ga N N Ga Ga N N Ga Ga N N Ga Ga N N Ga Ga N N Tl Tl F F F F Tl Tl Tl Tl F F F F Tl Tl Tl Tl F F F F Tl Tl", "substrate_atoms": 48, "positions_from_the_learned_potential_A": [[5.06, 0.73, 6.75], [2.46, 4.78, 6.75], [3.25, 0.93, 6.53], [0.66, 4.57, 6.53], [5.18, 3.65, 8.07], [2.59, 1.86, 8.07], [3.23, 3.68, 8.11], [0.64, 1.84, 8.11], [5.18, 0.91, 9.73], [2.59, 4.6, 9.73], [3.22, 0.93, 9.7], [0.63, 4.58, 9.7], [5.18, 3.67, 11.3], [2.59, 1.84, 11.3], [3.23, 3.67, 11.3], [0.64, 1.84, 11.3], [5.18, 0.92, 12.89], [2.59, 4.59, 12.89], [3.23, 0.92, 12.89], [0.64, 4.59, 12.89], [5.18, 3.67, 14.48], [2.59, 1.84, 14.48], [3.23, 3.67, 14.48], [0.64, 1.84, 14.48], [5.18, 0.92, 16.07], [2.59, 4.59, 16.07], [3.23, 0.92, 16.07], [0.64, 4.59, 16.07], [5.18, 3.67, 17.66], [2.59, 1.84, 17.66], [3.23, 3.67, 17.66], [0.64, 1.84, 17.66], [0.0, 0.92, 19.25], [2.59, 4.59, 19.25], [3.23, 0.91, 19.25], [0.64, 4.6, 19.25], [5.18, 3.67, 20.82], [2.59, 1.84, 20.82], [3.23, 3.68, 20.84], [0.64, 1.83, 20.84], [0.0, 0.91, 22.46], [2.6, 4.6, 22.46], [3.24, 0.91, 22.43], [0.65, 4.6, 22.43], [5.08, 3.52, 23.82], [2.49, 1.99, 23.82], [3.25, 3.69, 24.01], [0.66, 1.83, 24.01], [1.24, 1.43, 41.46], [3.83, 4.1, 41.47], [1.24, 4.52, 40.77], [3.83, 1.01, 40.78], [3.83, 3.78, 39.06], [1.24, 1.77, 39.05], [3.83, 1.35, 38.37], [1.24, 4.2, 38.36], [1.24, 1.43, 35.5], [3.83, 4.1, 35.51], [1.24, 4.52, 34.81], [3.83, 1.01, 34.81], [3.83, 3.77, 33.1], [1.24, 1.76, 33.1], [3.83, 1.34, 32.4], [1.24, 4.19, 32.4], [1.23, 1.45, 29.55], [3.82, 4.08, 29.54], [1.22, 4.55, 28.85], [3.81, 0.99, 28.85], [3.62, 3.74, 27.17], [1.03, 1.79, 27.18], [3.88, 1.3, 26.45], [1.29, 4.22, 26.44]], "relaxed_positions_A": [[5.06, 0.73, 6.75], [2.46, 4.78, 6.75], [3.25, 0.93, 6.53], [0.66, 4.57, 6.53], [5.18, 3.65, 8.07], [2.59, 1.86, 8.07], [3.23, 3.68, 8.11], [0.64, 1.84, 8.11], [5.18, 0.91, 9.73], [2.59, 4.6, 9.73], [3.22, 0.93, 9.7], [0.63, 4.58, 9.7], [5.18, 3.67, 11.3], [2.59, 1.84, 11.3], [3.23, 3.67, 11.3], [0.64, 1.84, 11.3], [5.18, 0.92, 12.89], [2.59, 4.59, 12.89], [3.23, 0.92, 12.89], [0.64, 4.59, 12.89], [5.18, 3.67, 14.48], [2.59, 1.84, 14.48], [3.23, 3.67, 14.48], [0.64, 1.84, 14.48], [5.18, 0.92, 16.07], [2.59, 4.59, 16.07], [3.23, 0.92, 16.07], [0.64, 4.59, 16.07], [5.18, 3.67, 17.66], [2.59, 1.84, 17.66], [3.23, 3.67, 17.66], [0.64, 1.84, 17.66], [0.0, 0.92, 19.25], [2.59, 4.59, 19.25], [3.23, 0.92, 19.25], [0.64, 4.6, 19.25], [5.18, 3.67, 20.83], [2.59, 1.84, 20.83], [3.23, 3.68, 20.83], [0.64, 1.83, 20.83], [0.01, 0.91, 22.46], [2.6, 4.6, 22.46], [3.24, 0.91, 22.43], [0.65, 4.6, 22.43], [5.09, 3.53, 23.84], [2.5, 1.98, 23.84], [3.26, 3.68, 24.0], [0.67, 1.83, 24.0], [1.23, 1.43, 41.45], [3.82, 4.1, 41.46], [1.23, 4.52, 40.76], [3.82, 1.01, 40.76], [3.82, 3.78, 39.05], [1.23, 1.77, 39.04], [3.82, 1.35, 38.36], [1.23, 4.2, 38.35], [1.23, 1.43, 35.49], [3.82, 4.1, 35.5], [1.23, 4.52, 34.8], [3.82, 1.01, 34.8], [3.82, 3.77, 33.09], [1.23, 1.76, 33.09], [3.82, 1.34, 32.39], [1.23, 4.19, 32.39], [1.21, 1.44, 29.55], [3.8, 4.08, 29.55], [1.22, 4.56, 28.81], [3.81, 0.98, 28.82], [3.59, 3.7, 27.18], [1.0, 1.83, 27.18], [3.87, 1.3, 26.44], [1.28, 4.22, 26.44]], "largest_force_eV_per_A": 0.072}, "run_times": ["structure search with the learned potential PET-MAD and D3 (72 atoms): 232 s on 16 vCPUs (AMD EPYC).", "r²SCAN+rVV10 potentials and edges of a bulk crystal in our DFT code, 2 runs (4 to 8 atoms): 4 to 6 s each on 16 vCPUs (AMD EPYC, Intel Xeon).", "HSE06 band edges of a bulk crystal in our DFT code, 2 runs (4 to 8 atoms): 8 to 9 s each on 16 vCPUs (AMD EPYC, Intel Xeon).", "r²SCAN+rVV10 relaxation of a slab in our DFT code, 3 runs (24 to 72 atoms): 36 to 174 s each on 16 vCPUs (Intel Xeon).", "r²SCAN+rVV10 single point of a slab in our DFT code, 3 runs (24 to 72 atoms): 16 to 83 s each on 16 vCPUs (Intel Xeon)."]}